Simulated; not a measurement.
{"material": "Fdd2 Ag₂O₃(110) on P-42₁m AgYTe₂(101)", "family": "junctions of semiconductors and insulators", "design": {"substrate": "AgYTe2", "film": "Ag2O3", "fit": 1}, "method": "One abrupt interface between two stoichiometric slabs in vacuum, at 0 K, with the film strained to the substrate. Indices are on the axes of each space group's standard setting. Each crystal was relaxed beforehand in r²SCAN+rVV10 in VASP. The learned potential PET-MAD ranked its faces and endings, and with D3 chose the arrangement, and but for magnetic metals and some other magnets set the film's thinning and inner displacements and each slab's far face, which DFT holds as they are. r²SCAN+rVV10 in our DFT code (PAW, 480 eV, dipole correction) relaxed up to 6 Å on each side of the interface, and the same atoms of each slab alone, for up to three pairs of endings. The values are those of the pair with the highest work of separation less the cost of its two cuts, which is the potential's less what the bare slabs gain in DFT. Band edges are those of the unstrained bulk crystals in HSE06, plus any spin–orbit shift from r²SCAN in VASP, lined up by the atoms' potentials in each slab's middle, and followed to the interface along any field there.", "check_against_measurements": {"summary": "The valence offsets were compared with published measurements on 103 pairs, whatever face was measured, and the conduction offsets on 40, many of them derived from measured gaps. They were 0.91 and 0.93 eV off (root mean square). Half of the valence offsets were within 0.38 eV, but 19 missed by over 1 eV, and the worst by 3.9 eV. Sorted afterwards, those with a face that is said to be made neutral by a partly filled plane, or with a warning of a field, did no better than predicting no change, and those with a gap of over 6 eV were about 1.2 eV off. The work and the dipole are unchecked. About a fifth of the library was added after this comparison: most of its magnets, ordered alloys and semimetals, every crystal of over 24 atoms, and those with Pr, Nd or a noble gas.", "properties": {"valence offset": {"bar": "missed, with a mean error in a change of 0.92 eV, against a bar of 0.35 and 1.76 for predicting no change", "least_change_taken_as_resolved": "0.95 eV"}, "conduction offset": {"bar": "missed, with a mean error in a change of 0.70 eV, against a bar of 0.35 and 1.42 for predicting no change", "least_change_taken_as_resolved": "0.95 eV"}}}, "known_limit": "Our DFT code often warns that a k-mesh, which is shifted off Γ, lacks the crystal's symmetry. For 107 bulk crystals with that warning, the HSE06 gaps were within 0.1 eV of VASP's. Its effect on the slabs is untested.", "warnings": ["Nothing tests how far the two crystals would react in time, or whether this interface could be grown. Other faces, endings or oxygen contents can give very different values."], "caution": "Some of these results are doubtful; see the notes after them.", "substrate": {"formula": "AgYTe2", "space_group": "P-42_1m", "lattice_lengths_A": [7.124, 7.124, 4.634], "face": "(101)", "cells_in_the_ending": 1, "outer_planes_before_relaxing": "Te₂, Ag at 0.3 Å, Y at 1.1 Å, Y at 1.5 Å", "on_the_relaxed_bare_face": "each element's outermost atom lies at a depth of 0.0 Å for Te, 0.9 Å for Ag and 1.3 Å for Y", "hse06_gap_eV": 1.44, "r2scan_rvv10_gap_without_spin_orbit_coupling_eV": 1.08, "spin_orbit_coupling_included": true, "bare_ionisation_energy_eV": 5.46, "bare_electron_affinity_eV": 4.02}, "film": {"formula": "Ag2O3", "space_group": "Fdd2", "lattice_lengths_A": [10.478, 12.9, 3.621], "face": "(110)", "cells_in_the_ending": 1, "outer_planes_before_relaxing": "O, Ag at 0.7 Å, AgO₂ at 1.4 Å, AgO₂ at 2.7 Å (the cut goes through a plane of O₂, and leaves it partly filled, with O)", "on_the_relaxed_bare_face": "each element's outermost atom lies at a depth of 0.0 Å for O and 0.8 Å for Ag", "note": "The lattice lengths are the unstrained crystal's, and the bare levels the strained film's.", "hse06_gap_eV": 1.7, "r2scan_rvv10_gap_without_spin_orbit_coupling_eV": 0.71, "spin_orbit_coupling_included": true, "bare_ionisation_energy_eV": 7.95, "bare_electron_affinity_eV": 6.25}, "fit": "2 cells of Ag₂O₃(110) on 1 of AgYTe₂(101), with [001] along [010], in 60.5 Å² and 168 atoms; the film is strained by +2.3% and −1.6% in the plane and −0.1% along its normal", "values": {"valence_offset_eV": -1.14, "conduction_offset_eV": -0.88, "work_of_separation_J_per_m2": 3.8, "shortest_distance_across_A": 1.89, "interface_dipole_eV": 1.34, "alignment": "staggered (type II), with the lower conduction edge in Ag₂O₃ and the higher valence edge in AgYTe₂"}, "standard_errors": {}, "definitions": {"valence_offset_eV": "The film's valence edge less the substrate's.", "conduction_offset_eV": "The film's conduction edge less the substrate's.", "work_of_separation_J_per_m2": "The energy to part the interface into two relaxed slabs, with the film still strained.", "shortest_distance_across_A": "The shortest distance between an atom of the substrate and one of the film.", "interface_dipole_eV": "How far joining raises the film's levels against the substrate's, from where a common vacuum level puts them."}, "search": ["the learned potential PET-MAD, with D3's dispersion, relaxed 32 placings, and has a work of separation of 3.95 J/m² for this one", "AgYTe₂ ends, before relaxing and in one cell of its face, in Te₂, Ag at 0.3 Å, Y at 1.1 Å, Y at 1.5 Å", "Ag₂O₃ ends, before relaxing and in one cell of its face, in O, Ag at 0.7 Å, AgO₂ at 1.4 Å, AgO₂ at 2.7 Å (the cut goes through a plane of O₂, and leaves it partly filled, with O)"], "other_endings": [], "bonding": "shortest distance across 1.89 Å (O–Te, the film's atom first); contacts within 1.17 times their covalent radii and 0.7 Å of both atoms' shortest: O–Te 6.6 per nm² at 1.89–2.07 Å, O–Y 11.6 per nm² at 2.08–2.45 Å, O–Ag 1.7 per nm² at 2.25 Å, Ag–Te 3.3 per nm² at 2.66–2.71 Å", "structure": {"cell_A": [[7.124, 0.0, 0.0], [0.0, 8.499, 0.0], [0.0, 0.0, 60.48]], "symbols": "Te Te Ag Y Y Ag Te Te Te Te Ag Y Y Ag Te Te Te Te Ag Y Y Ag Te Te Te Te Ag Y Y Ag Te Te Te Te Ag Y Y Ag Te Te Te Te Ag Y Y Ag Te Te O Ag O Ag O O Ag O Ag O O Ag O Ag O O Ag O Ag O O Ag O Ag O O Ag O Ag O O Ag O Ag O O Ag O Ag O O Ag O Ag O O Ag O Ag O O Ag O Ag O O Ag O Ag O O Ag O Ag O O Ag O Ag O O Ag O Ag O O Ag O Ag O O Ag O Ag O O Ag O Ag O O Ag O Ag O O Ag O Ag O O Ag O Ag O O Ag O Ag O O Ag O Ag O O Ag O Ag O", "substrate_atoms": 48, "positions_from_the_learned_potential_A": [[1.29, 3.07, 6.83], [2.2, 7.25, 6.99], [3.2, 1.19, 7.74], [0.12, 0.56, 8.08], [3.28, 4.74, 8.34], [0.04, 4.21, 9.08], [5.64, 6.61, 9.11], [5.04, 2.32, 9.38], [1.46, 0.54, 10.76], [2.11, 4.63, 11.07], [3.61, 7.09, 11.05], [0.0, 6.61, 11.81], [3.56, 2.12, 12.18], [0.0, 1.61, 12.97], [5.68, 4.11, 13.01], [5.0, 8.17, 13.29], [1.44, 6.52, 14.59], [2.12, 2.09, 14.86], [3.56, 4.59, 14.91], [0.0, 4.08, 15.7], [3.56, 8.09, 16.07], [0.0, 7.58, 16.85], [5.68, 1.58, 16.9], [5.0, 5.65, 17.18], [1.44, 4.0, 18.47], [2.12, 8.07, 18.75], [3.56, 2.07, 18.79], [0.0, 1.56, 19.58], [3.56, 5.56, 19.95], [0.0, 5.05, 20.74], [5.68, 7.55, 20.78], [5.0, 3.12, 21.06], [1.44, 1.47, 22.35], [2.12, 5.54, 22.63], [3.56, 8.04, 22.68], [0.0, 7.53, 23.46], [3.67, 3.04, 23.83], [7.0, 2.44, 24.54], [5.77, 5.02, 24.84], [4.94, 0.55, 24.96], [1.51, 8.1, 26.07], [2.01, 3.32, 26.33], [3.11, 5.93, 25.34], [0.59, 5.73, 27.62], [4.03, 8.27, 28.27], [0.82, 8.33, 28.99], [6.42, 2.0, 28.18], [4.34, 4.97, 28.5], [4.96, 4.8, 53.65], [3.18, 4.56, 52.85], [3.17, 7.48, 52.14], [3.44, 0.94, 51.84], [4.11, 2.87, 51.91], [2.28, 4.93, 50.96], [1.83, 6.89, 50.79], [5.09, 0.39, 50.59], [4.53, 3.63, 50.1], [3.32, 2.23, 49.37], [4.14, 6.48, 49.32], [4.57, 0.88, 48.68], [5.05, 4.13, 48.16], [1.88, 6.1, 47.91], [2.35, 8.09, 47.85], [4.13, 1.54, 46.82], [3.66, 3.53, 46.76], [3.26, 5.5, 46.52], [2.76, 0.27, 45.99], [5.12, 7.38, 45.3], [2.41, 3.13, 45.31], [2.77, 5.99, 44.61], [3.25, 0.76, 44.09], [3.66, 2.73, 43.84], [4.13, 4.71, 43.79], [2.35, 6.66, 42.76], [1.88, 0.15, 42.7], [5.04, 2.12, 42.45], [4.55, 5.39, 41.93], [3.34, 4.0, 41.24], [4.2, 8.25, 41.24], [4.55, 2.61, 40.55], [5.03, 5.88, 40.03], [1.88, 7.85, 39.78], [2.35, 1.33, 39.72], [4.13, 3.29, 38.7], [3.66, 5.27, 38.64], [3.26, 7.24, 38.39], [2.76, 2.01, 37.87], [5.12, 0.62, 37.18], [2.41, 4.87, 37.18], [2.77, 7.73, 36.49], [3.25, 2.5, 35.97], [3.66, 4.47, 35.72], [4.13, 6.45, 35.66], [2.31, 8.43, 34.64], [1.87, 1.95, 34.59], [5.05, 3.9, 34.3], [4.46, 7.17, 33.81], [3.23, 5.77, 33.11], [4.08, 1.57, 33.19], [4.4, 4.31, 32.37], [4.63, 7.74, 31.86], [1.8, 1.22, 31.55], [2.23, 3.16, 31.15], [4.34, 5.37, 30.34], [2.57, 6.54, 31.02], [2.78, 0.64, 29.74], [2.39, 2.87, 28.99], [2.94, 6.23, 28.13], [1.39, 4.8, 53.65], [6.75, 4.56, 52.85], [6.73, 7.48, 52.14], [7.0, 0.94, 51.84], [0.54, 2.87, 51.91], [5.84, 4.93, 50.96], [5.4, 6.89, 50.79], [1.52, 0.39, 50.59], [0.97, 3.63, 50.1], [6.89, 2.23, 49.37], [0.57, 6.48, 49.32], [1.01, 0.88, 48.68], [1.48, 4.13, 48.16], [5.44, 6.1, 47.91], [5.92, 8.09, 47.85], [0.57, 1.54, 46.82], [0.1, 3.53, 46.76], [6.82, 5.5, 46.52], [6.33, 0.27, 45.99], [1.56, 7.38, 45.3], [5.98, 3.13, 45.31], [6.33, 5.99, 44.61], [6.82, 0.76, 44.09], [0.1, 2.73, 43.84], [0.57, 4.71, 43.79], [5.91, 6.66, 42.76], [5.44, 0.15, 42.7], [1.47, 2.12, 42.45], [0.98, 5.39, 41.93], [6.9, 4.0, 41.24], [0.63, 8.25, 41.24], [0.99, 2.61, 40.55], [1.47, 5.88, 40.03], [5.44, 7.85, 39.78], [5.92, 1.33, 39.72], [0.57, 3.29, 38.7], [0.1, 5.27, 38.64], [6.82, 7.24, 38.39], [6.33, 2.01, 37.87], [1.56, 0.62, 37.18], [5.98, 4.87, 37.18], [6.33, 7.73, 36.49], [6.82, 2.5, 35.97], [0.1, 4.47, 35.72], [0.57, 6.45, 35.66], [5.88, 8.42, 34.62], [5.43, 1.93, 34.58], [1.54, 3.91, 34.42], [0.9, 7.21, 33.81], [6.85, 5.83, 33.01], [0.65, 1.73, 33.05], [1.0, 4.37, 32.37], [1.15, 7.88, 31.9], [5.03, 1.16, 31.53], [5.57, 3.04, 31.36], [0.7, 5.94, 29.68], [6.3, 6.79, 30.96], [5.62, 0.66, 29.57], [7.0, 3.88, 29.99], [5.54, 6.45, 28.04]], "relaxed_positions_A": [[1.29, 3.07, 6.83], [2.2, 7.25, 6.99], [3.2, 1.19, 7.74], [0.12, 0.56, 8.08], [3.28, 4.74, 8.34], [0.04, 4.21, 9.08], [5.64, 6.61, 9.11], [5.04, 2.32, 9.38], [1.46, 0.54, 10.76], [2.11, 4.63, 11.07], [3.61, 7.09, 11.05], [0.0, 6.61, 11.81], [3.56, 2.12, 12.18], [0.0, 1.61, 12.97], [5.68, 4.11, 13.01], [5.0, 8.17, 13.29], [1.44, 6.52, 14.59], [2.12, 2.09, 14.86], [3.56, 4.59, 14.91], [0.0, 4.08, 15.7], [3.56, 8.09, 16.07], [0.0, 7.58, 16.85], [5.68, 1.58, 16.9], [5.0, 5.65, 17.18], [1.44, 4.0, 18.47], [2.12, 8.07, 18.75], [3.56, 2.07, 18.79], [0.0, 1.56, 19.58], [3.56, 5.56, 19.95], [0.0, 5.05, 20.74], [5.68, 7.55, 20.78], [5.0, 3.12, 21.06], [1.44, 1.47, 22.35], [2.12, 5.54, 22.63], [3.56, 8.04, 22.68], [0.0, 7.53, 23.46], [3.69, 3.04, 23.83], [6.98, 2.43, 24.53], [5.79, 5.03, 24.88], [4.94, 0.55, 24.97], [1.52, 8.09, 26.09], [2.0, 3.33, 26.35], [3.14, 5.92, 25.32], [0.59, 5.72, 27.67], [3.99, 8.27, 28.27], [0.8, 8.39, 28.92], [6.36, 2.07, 28.19], [4.32, 4.98, 28.52], [4.95, 4.81, 53.63], [3.18, 4.57, 52.84], [3.16, 7.49, 52.13], [3.43, 0.95, 51.83], [4.1, 2.87, 51.9], [2.27, 4.93, 50.95], [1.83, 6.9, 50.78], [5.08, 0.39, 50.57], [4.52, 3.63, 50.08], [3.32, 2.24, 49.36], [4.13, 6.49, 49.31], [4.56, 0.88, 48.67], [5.04, 4.13, 48.15], [1.87, 6.11, 47.89], [2.35, 8.1, 47.84], [4.13, 1.55, 46.81], [3.65, 3.54, 46.75], [3.25, 5.51, 46.5], [2.76, 0.28, 45.98], [5.12, 7.38, 45.29], [2.41, 3.13, 45.29], [2.76, 5.99, 44.6], [3.25, 0.76, 44.08], [3.65, 2.73, 43.83], [4.13, 4.72, 43.77], [2.35, 6.67, 42.75], [1.87, 0.16, 42.69], [5.03, 2.13, 42.44], [4.54, 5.4, 41.92], [3.33, 4.01, 41.23], [4.19, 8.25, 41.23], [4.54, 2.62, 40.54], [5.03, 5.88, 40.02], [1.87, 7.85, 39.77], [2.35, 1.34, 39.71], [4.13, 3.29, 38.68], [3.65, 5.28, 38.63], [3.25, 7.25, 38.38], [2.76, 2.02, 37.86], [5.12, 0.63, 37.16], [2.41, 4.88, 37.17], [2.76, 7.74, 36.48], [3.25, 2.51, 35.95], [3.65, 4.48, 35.71], [4.13, 6.46, 35.65], [2.29, 8.43, 34.63], [1.87, 1.95, 34.57], [5.03, 3.91, 34.28], [4.46, 7.15, 33.79], [3.26, 5.75, 33.08], [4.09, 1.55, 33.2], [4.45, 4.32, 32.35], [4.58, 7.72, 31.82], [1.78, 1.21, 31.55], [2.26, 3.12, 31.17], [4.29, 5.3, 30.38], [2.57, 6.56, 30.98], [2.76, 0.62, 29.76], [2.38, 2.84, 28.99], [2.9, 6.24, 28.26], [1.39, 4.81, 53.63], [6.74, 4.57, 52.84], [6.72, 7.49, 52.13], [6.99, 0.95, 51.83], [0.54, 2.87, 51.9], [5.83, 4.93, 50.95], [5.39, 6.9, 50.78], [1.52, 0.39, 50.57], [0.96, 3.63, 50.08], [6.88, 2.24, 49.36], [0.57, 6.49, 49.31], [1.0, 0.88, 48.67], [1.48, 4.13, 48.15], [5.43, 6.11, 47.89], [5.91, 8.1, 47.84], [0.56, 1.55, 46.81], [0.09, 3.54, 46.75], [6.81, 5.51, 46.5], [6.32, 0.28, 45.98], [1.55, 7.38, 45.29], [5.97, 3.13, 45.29], [6.33, 5.99, 44.6], [6.81, 0.76, 44.08], [0.09, 2.73, 43.83], [0.56, 4.72, 43.77], [5.91, 6.67, 42.75], [5.43, 0.16, 42.69], [1.47, 2.13, 42.44], [0.98, 5.4, 41.92], [6.9, 4.01, 41.23], [0.63, 8.25, 41.23], [0.98, 2.62, 40.54], [1.47, 5.88, 40.02], [5.43, 7.85, 39.77], [5.91, 1.34, 39.71], [0.56, 3.29, 38.68], [0.09, 5.28, 38.63], [6.81, 7.25, 38.38], [6.32, 2.02, 37.86], [1.55, 0.63, 37.16], [5.97, 4.88, 37.17], [6.33, 7.74, 36.48], [6.81, 2.51, 35.95], [0.09, 4.48, 35.71], [0.56, 6.46, 35.65], [5.87, 8.42, 34.61], [5.43, 1.93, 34.56], [1.53, 3.92, 34.41], [0.91, 7.2, 33.79], [6.86, 5.85, 32.93], [0.64, 1.7, 33.06], [1.05, 4.36, 32.38], [1.18, 7.85, 31.88], [5.03, 1.15, 31.53], [5.6, 3.02, 31.38], [0.67, 5.93, 29.74], [6.25, 6.84, 30.94], [5.61, 0.69, 29.55], [7.01, 3.88, 30.03], [5.52, 6.46, 28.13]], "largest_force_eV_per_A": 0.05}, "notes_on_the_results": {"warnings": ["The slab of Ag₂O₃ carries a field, by which its levels are put 0.29 eV lower at the interface than in its middle. The values are less sure for that.", "Alone, the slab of Ag₂O₃ has states deep in its gap, as a face that isn't fully reconstructed does. Its bare levels, the dipole and the work may therefore be far from a real surface's, and so may the line-up where the crystals hardly bond.", "The joined cell has next to no gap in r²SCAN, so the offsets depend on how the states there are filled.", "The joined cell has rearranged, moving an atom of Te in AgYTe₂ by 1.8 Å and an atom of O in Ag₂O₃ by 1.4 Å, and another search could end elsewhere.", "The crystals have begun to react or mix, and the values include that. These atoms have lost at least half of their shortest bonds to their own crystal, and are bonded to the other: 3 O of Ag₂O₃ (from Ag to Te)."]}, "run_times": ["structure search with the learned potential PET-MAD and D3 (168 atoms): 574 s on 16 vCPUs (AMD EPYC).", "r²SCAN+rVV10 potentials and edges of a bulk crystal in our DFT code, 2 runs (8 to 10 atoms): 6 to 10 s each on 16 vCPUs (AMD EPYC, Intel Xeon).", "HSE06 band edges of a bulk crystal in our DFT code, 2 runs (8 to 10 atoms): 19 to 29 s each on 16 vCPUs (AMD EPYC, Intel Xeon).", "r²SCAN+rVV10 relaxation of a slab in our DFT code, 3 runs (48 to 168 atoms): 33 to 681 s each on 16 vCPUs (AMD EPYC, Intel Xeon).", "r²SCAN+rVV10 single point of a slab in our DFT code, 3 runs (48 to 168 atoms): 68 to 593 s each on 16 vCPUs (AMD EPYC, Intel Xeon)."]}